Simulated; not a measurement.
{"property": "nucleation of a metal on a surface: a small cluster, flat against heaped", "metal": "Zn", "atoms": 5, "substrate": "Cu(111)", "series": ["Zn clusters on Cu(111), by the number of atoms", "Clusters of 5 atoms on Cu(111), by the metal", "Clusters of 5 Zn atoms, by the substrate"], "slab": "The slab was cut from the bulk crystal, and its lowest 32 atoms are held. Its cell has 64 atoms.", "method": "Plane-wave PAW DFT, with a dipole correction, a 3×3 k-mesh and 0.15 eV of Gaussian smearing, from which the energies are extrapolated to none. r²SCAN+rVV10 (cutoff 450 eV) chose the structures. RPBE (420 eV) and PBEsol (420 eV) relaxed those again wherever they give a value, with no wider search. Each of these has its own lattice constant. In the DFT code each final energy had a search for lower electronic states with collinear spins, which doesn't try every magnetic order. There is no spin–orbit, zero-point or thermal term, and no vibrations were calculated. The free atom is in each method's lowest state, which needn't be the real atom's.", "search": "The learned potentials PET-MAD-S v1.6.0 and PET-OMat-S v1.0.0 (with D3) relaxed 200 random, grown and altered starts, and any that split or came within 4.3 Å of its periodic image was dropped. r²SCAN+rVV10 at 450 eV on a 2×2 k-mesh shifted off Γ began to relax 17 of their low structures, and went on with 7, of which 4 had the full settings. A potential also chose some of the relaxations' steps, but every structure here ends on DFT's own forces (at most 0.06 eV/Å, or 0.08 in the other relaxed methods).", "definitions": "A cluster is heaped if an atom sits on top of others, or stands over 1.2 Å above one and clearly further from the slab, so an upright one counts. Any other is called flat, and can be tilted, puckered or even three-dimensional. Either may be a saddle. One under which a bond of the slab has parted counts apart, as reacted. Reactions, alloying and defects weren't searched for. But for their difference, the energies are of the lower of flat and heaped, and a positive binding is a gain.", "known_errors": "This method missed our own marks against measurements. In r²SCAN+rVV10, dimers' binding on metals had a median error of 47% (0.09 eV; always guessing the measured median gives 34%), too strong in 6 of 14, with the right sign in 10 of 11 changes over 0.1 eV. Lone atoms' binding, nearly all on metals, had a median error of 26% (0.53 eV; always guessing the measured median gives 15%), too strong in 21 of 26, with the right sign in 48 of 62 changes over 0.1 eV. Whether the flat cluster of six is the lower gave the observed wetting in 50 of 59 pairs, and wrongly said 'wets' in 9 and 'does not wet' in 0, while guessing that metals alone are wetted gets 50. No nitride, silica or passivated face was among these. A search of twice the effort from another seed, on 25 random pairs of this sort, ended over 0.1 eV lower for 8 of 129 structures and as much higher for 1 (by at most 1.2 eV, or 11% of that one's binding against free atoms). It found 6 forms that the first hadn't, and missed 3. With a denser mesh (and a metal one layer thicker) or a wider sheet, the binding per atom of 12 clusters of four against free atoms moved by at most 0.09 eV (2%). Heaped less flat moved by at most 0.11 eV (10% of its mean size), but for one case whose new search missed the lowest heap, by 2.0 eV.", "doubts": ["Some of these results are doubtful; see the notes after them."], "energies_eV": {"heaped less flat, for the whole cluster (positive if flat is lower)": {"r²SCAN+rVV10": 0.24, "RPBE": 0.07, "PBEsol": 0.24}, "binding per atom, against lone adatoms": {"r²SCAN+rVV10": 0.12, "RPBE": 0.02, "PBEsol": 0.12}, "binding of the last atom, against a lone adatom": {"r²SCAN+rVV10": 0.32, "RPBE": 0.16, "PBEsol": 0.33}, "energy per atom over the bulk metal": {"r²SCAN+rVV10": 0.05, "RPBE": -0.01, "PBEsol": 0.04}, "binding per atom, against free atoms": {"r²SCAN+rVV10": 1.64, "RPBE": 0.75, "PBEsol": 1.54}, "binding against two clusters, of 3 and 2 atoms": {"r²SCAN+rVV10": 0.33, "RPBE": 0.14, "PBEsol": 0.34}}, "agreement_on_the_sign": {"heaped less flat, for the whole cluster (positive if flat is lower)": "all 3 methods agree", "binding per atom, against lone adatoms": "too close to tell, as a value is within 0.04 eV of zero"}, "structures_in_r²SCAN+rVV10": {"surface_cell_ang": [[10.07, 0.0], [5.04, 8.72]], "flat": {"shape": "planar", "raised_atoms": 0, "distances_between_neighbours_ang": [2.57, 2.57, 2.58, 2.58, 2.6, 2.64, 2.65], "each_atom's_nearest_in_the_slab_ang": ["Cu 2.41, Cu 2.47, Cu 2.49", "Cu 2.46, Cu 2.48, Cu 2.55", "Cu 2.51, Cu 2.51, Cu 2.69", "Cu 2.41, Cu 2.47, Cu 2.49", "Cu 2.46, Cu 2.47, Cu 2.55"], "heights_over_the_clean_slab's_highest_atom_but_H_ang": [1.96, 2.0, 2.09, 1.96, 2.0], "largest_move_of_a_slab_atom_but_H_ang": 0.09, "bader_charge_e": 0.54, "atoms'_Hirshfeld_moments_muB": [0.0, 0.0, 0.0, 0.0, 0.0], "moment_of_the_cell_muB": 0.0, "work_function_eV": 4.29, "binding_within_the_cluster_lifted_off_and_frozen_eV": 0.89, "binding_of_that_frozen_cluster_to_the_slab_eV": 7.3, "distance_to_its_periodic_image_ang": 4.9, "atoms_from_its_middle_ang": ["Zn -2.05 -1.80 -0.04", "Zn 0.52 -1.80 0.00", "Zn -0.82 0.47 0.09", "Zn 0.53 2.67 -0.04", "Zn 1.82 0.45 0.00"], "nearest_slab_atoms_ang": ["Cu -3.27 -2.50 -2.00", "Cu 0.53 4.08 -1.99", "Cu 1.81 -2.51 -1.97", "Cu 3.08 -0.31 -1.97", "Cu -0.77 1.89 -1.99", "Cu 1.85 1.90 -2.00", "Cu -2.02 -0.28 -1.99", "Cu -0.72 -2.55 -2.01", "Cu 0.55 -0.32 -2.08"]}, "heaped": {"shape": "three-dimensional", "raised_atoms": 1, "distances_between_neighbours_ang": [2.48, 2.48, 2.48, 2.48, 2.8, 2.81, 2.92, 2.93], "each_atom's_nearest_in_the_slab_ang": ["Cu 2.41, Cu 2.50, Cu 2.52", "Cu 2.41, Cu 2.50, Cu 2.51", "Cu 3.69", "Cu 2.41, Cu 2.50, Cu 2.51", "Cu 2.41, Cu 2.50, Cu 2.52"], "heights_over_the_clean_slab's_highest_atom_but_H_ang": [1.99, 1.99, 3.43, 1.99, 2.0], "largest_move_of_a_slab_atom_but_H_ang": 0.05, "bader_charge_e": 0.57, "atoms'_Hirshfeld_moments_muB": [0.0, 0.0, 0.0, 0.0, 0.0], "moment_of_the_cell_muB": 0.0, "work_function_eV": 4.17, "binding_within_the_cluster_lifted_off_and_frozen_eV": 1.09, "binding_of_that_frozen_cluster_to_the_slab_eV": 6.86, "distance_to_its_periodic_image_ang": 6.2, "atoms_from_its_middle_ang": ["Zn 0.57 -1.95 -0.29", "Zn -0.57 1.94 -0.29", "Zn 0.00 0.00 1.15", "Zn -1.97 -0.48 -0.29", "Zn 1.96 0.49 -0.28"], "nearest_slab_atoms_ang": ["Cu -3.18 -1.11 -2.28", "Cu -0.63 3.31 -2.28", "Cu 0.65 -3.31 -2.28", "Cu 3.19 1.10 -2.27", "Cu 0.65 1.11 -2.31", "Cu -0.64 -1.11 -2.31", "Cu -1.89 1.09 -2.24", "Cu 1.90 -1.10 -2.24"]}}, "lone_adatom": {"binding_against_the_free_atom_eV": {"r²SCAN+rVV10": 1.52, "RPBE": 0.73, "PBEsol": 1.41}, "in_r²SCAN+rVV10": {"each_atom's_nearest_in_the_slab_ang": ["Cu 2.41, Cu 2.41, Cu 2.41"], "heights_over_the_clean_slab's_highest_atom_but_H_ang": [1.89], "largest_move_of_a_slab_atom_but_H_ang": 0.03, "bader_charge_e": 0.2, "atoms'_Hirshfeld_moments_muB": [0.0], "moment_of_the_cell_muB": 0.0, "work_function_eV": 4.44}}, "free_atom's_unpaired_electrons": {"r²SCAN+rVV10": 0.0, "RPBE": 0.0, "PBEsol": 0.0}, "bulk_metal_cohesive_energy_eV": {"r²SCAN+rVV10": 1.69, "RPBE": 0.74, "PBEsol": 1.58}, "clean_slab_in_r²SCAN+rVV10": {"work_function_eV": 4.93}, "other_runs": "Those of the lone adatom, the clean slab and the other references are in this pair's record of two atoms, and each smaller cluster's in its own.", "notes_on_the_results": {"doubts": ["With 4 and 5 Zn a learned potential gave a lower structure that came too near its periodic image, such as an endless chain, so a larger cell may hold a lower and longer shape."]}, "run_times": ["search for a cluster's structures on the learned potential PET-MAD-S v1.6.0 (69 atoms): 297 s on 8 vCPUs (Intel Xeon).", "search for a cluster's structures on the learned potential PET-OMat-S v1.0.0 (69 atoms): 185 s on 8 vCPUs (Intel Xeon).", "r²SCAN+rVV10 points of a first look at a cluster (first steps chosen on PET-MAD-S v1.6.0, corrected to them), in the DFT code, 10 runs (69 atoms): 16 to 28 s each on one H100.", "r²SCAN+rVV10 points of a first look at a cluster (first steps chosen on PET-OMat-S v1.0.0, corrected to them), in the DFT code, 7 runs (69 atoms): 15 to 19 s each on one H100.", "r²SCAN+rVV10 points that relax a cluster, with the search for lower states (first steps chosen on PET-OMat-S v1.0.0, corrected to them), in the DFT code, 4 runs (69 atoms): 33 to 41 s each on one H100.", "RPBE points that relax a cluster, with the search for lower states (first steps chosen on PET-OMat-S v1.0.0, corrected to them), in the DFT code, 2 runs (69 atoms): 24 to 26 s each on one H100.", "PBEsol points that relax a cluster, with the search for lower states (first steps chosen on PET-OMat-S v1.0.0, corrected to them), in the DFT code, 2 runs (69 atoms): 21 to 27 s each on one H100.", "r²SCAN+rVV10 single points of a cluster lifted off its slab, with the search for lower states, in the DFT code, 2 runs (5 atoms): 10 to 16 s each on one H100."]}